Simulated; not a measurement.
{"material": "I4/mcm Fe₂B(001) on I4/mcm Ba₃SiO₅(001)", "family": "metals on semiconductors and insulators", "design": {"substrate": "Ba3SiO5", "film": "Fe2B", "fit": 1}, "method": "One abrupt interface between two stoichiometric slabs in vacuum, at 0 K, with the film strained to the substrate. Indices are on the axes of each space group's standard setting. Each crystal was relaxed beforehand in r²SCAN+rVV10 in VASP. The learned potential PET-MAD ranked its faces and endings, and with D3 chose the arrangement, and but for magnetic metals and some other magnets set the film's thinning and inner displacements and each slab's far face, which DFT holds as they are. r²SCAN+rVV10 in our DFT code (PAW, 480 eV, dipole correction) relaxed up to 6 Å on each side of the interface, and the same atoms of each slab alone, for up to three pairs of endings. The values are those of the pair with the highest work of separation less the cost of its two cuts, which is the potential's less what the bare slabs gain in DFT. Band edges are those of the unstrained bulk crystals in HSE06, plus any spin–orbit shift from r²SCAN in VASP, lined up by the atoms' potentials in each slab's middle, and followed to the interface along any field there.", "check_against_measurements": {"summary": "The barriers were compared with published measurements on 249 pairs, whatever face was measured and with a pair's two barriers related by its measured gap, and were 0.45 eV off for electrons and 0.53 for holes (root mean square), with the largest misses on wide gaps. Their differences between two substrates under one metal beat predicting none, though for electrons only narrowly without the gaps of over 5 eV, but those between two metals on one substrate didn't: they were 0.44 eV off against 0.38, though 70% of those measured at 0.2 eV or more had the right sign. The works were compared with those of 62 pairs, mostly from liquid drops on ceramics or glass and then raised by 28% (the median by which the solid metals' calculated surface energies exceed their liquids' measured surface tensions), and were 0.76 J/m² too high on average, most of all on nitrides, SiC and diamond, and their differences were worse than predicting none (1.04 against 0.54 J/m²). The dipole is unchecked. Where two metals' barriers were calculated to differ by 0.65 eV or more, the measured difference was typically a third of that, so a ranking of metals is the calculation's, and may not hold in real contacts. The 25 electron barriers that were calculated at 0.6 eV or less, with 1.5 eV or more for holes, were 0.5 eV too low on average. About a fifth of the library was added after this comparison: most of its magnets, ordered alloys and semimetals, every crystal of over 24 atoms, and those with Pr, Nd or a noble gas. Eleven electron barriers with those metals, seven of them Cr's, were then 0.77 eV off, or 0.43 without Cr on BN, which was 2.2 eV too low. Three more were stopped unfinished.", "properties": {"electron barrier": {"bar": "missed, with an error in a change of substrate of 0.63 eV, against a bar of 0.40 and 1.31 for predicting no change", "least_change_taken_as_resolved": "0.65 eV"}, "hole barrier": {"bar": "missed, with an error in a change of substrate of 0.80 eV, against a bar of 0.40 and 1.71 for predicting no change", "least_change_taken_as_resolved": "0.8 eV"}}, "failed": {"a barrier's change between two metals on one substrate": "an error of 0.44 eV, against a bar of 0.40 and 0.38 for predicting no change", "work of separation": "an error in a change of 1.04 J/m², against a bar of 0.45 and 0.54 for predicting no change"}}, "known_limit": "Against measurements of liquid metals on crystals with a gap, this method's works of separation did worse than predicting no change. They are those of ideal, clean faces, and can be many times the measured ones, above all on diamond, SiC and nitrides. Our DFT code often warns that a k-mesh, which is shifted off Γ, lacks the crystal's symmetry. For 107 bulk crystals with that warning, the HSE06 gaps were within 0.1 eV of VASP's. Its effect on the slabs is untested.", "warnings": ["Nothing tests how far the two crystals would react in time, or whether this interface could be grown. Other faces, endings or oxygen contents can give very different values."], "caution": "Some of these results are doubtful; see the notes after them.", "substrate": {"formula": "Ba3SiO5", "space_group": "I4/mcm", "lattice_lengths_A": [7.252, 7.252, 11.241], "face": "(001)", "cells_in_the_ending": 1, "outer_planes_before_relaxing": "Ba₂O, O₄ at 1.8 Å, Ba₂Si₂ at 2.8 Å (the cut goes through a plane of Ba₄O₂, and leaves it partly filled, with Ba₂O)", "on_the_relaxed_bare_face": "each element's outermost atom lies at a depth of 0.0 Å for O, 0.1 Å for Ba and 2.6 Å for Si", "hse06_gap_eV": 4.94, "r2scan_rvv10_gap_without_spin_orbit_coupling_eV": 3.93, "spin_orbit_coupling_included": true, "bare_ionisation_energy_eV": 2.91, "bare_electron_affinity_eV": -2.03}, "film": {"formula": "Fe2B", "space_group": "I4/mcm", "lattice_lengths_A": [5.081, 5.081, 4.226], "face": "(001)", "cells_in_the_ending": 1, "outer_planes_before_relaxing": "B₂, Fe₄ at 1.1 Å, B₂ at 2.1 Å", "on_the_relaxed_bare_face": "each element's outermost atom lies at a depth of 0.0 Å for B and 0.7 Å for Fe", "note": "The lattice lengths are the unstrained crystal's, and the bare levels the strained film's.", "bare_work_function_eV": 5.47}, "fit": "2 cells of Fe₂B(001) on 1 of Ba₃SiO₅(001), with [110] along [100], in 52.6 Å² and 144 atoms; the film is strained by +0.9% and +0.9% in the plane and −1.0% along its normal", "values": {"electron_barrier_eV": 3.07, "hole_barrier_eV": 1.87, "work_of_separation_J_per_m2": 1.63, "shortest_distance_across_A": 1.35, "interface_dipole_eV": 4.42}, "standard_errors": {}, "definitions": {"electron_barrier_eV": "The substrate's conduction edge less the Fermi level.", "hole_barrier_eV": "The Fermi level less the substrate's valence edge.", "work_of_separation_J_per_m2": "The energy to part the interface into two relaxed slabs, with the film still strained.", "shortest_distance_across_A": "The shortest distance between an atom of the substrate and one of the film.", "interface_dipole_eV": "How far joining raises the film's levels against the substrate's, from where a common vacuum level puts them."}, "search": ["the learned potential PET-MAD, with D3's dispersion, relaxed 32 placings of 3 pairs of endings, and has a work of separation of 1.82 J/m² for this one", "Ba₃SiO₅ ends, before relaxing and in one cell of its face, in Ba₂O, O₄ at 1.8 Å, Ba₂Si₂ at 2.8 Å (the cut goes through a plane of Ba₄O₂, and leaves it partly filled, with Ba₂O)", "Fe₂B ends, before relaxing and in one cell of its face, in B₂, Fe₄ at 1.1 Å, B₂ at 2.1 Å", "the potential has no spin, and was given Cr in place of Fe", "in the search, ferromagnetic Fe₂B kept its bulk's structure throughout"], "other_endings": ["in the same DFT with Fe₂B ending in Fe₄, B₂ at 1.1 Å, Fe₄ at 2.1 Å, which ranks 1.04 J/m² behind: electron barrier 2.27 eV, hole barrier 2.67 eV, dipole +4.47 eV and work of separation 1.34 J/m², with a bare work function of 4.71 eV for Fe₂B and Fe–O nearest across (its joined cell's furthest atom, of O, moved 1.51 Å; less sure, for a field in a slab, states deep in a bare slab's gap, a rearranged joined cell and an unsettled relaxation)", "1 more pair of endings gave no result in DFT"], "bonding": "shortest distance across 1.35 Å (B–O, the film's atom first); contacts within 1.17 times their covalent radii and 0.7 Å of both atoms' shortest: B–O 1.9 per nm² at 1.35 Å, B–Ba 3.8 per nm² at 3.15–3.33 Å, Fe–Ba 9.5 per nm² at 3.27–3.67 Å", "structure": {"cell_A": [[7.252, 0.0, 0.0], [0.0, 7.252, 0.0], [0.0, 0.0, 50.4]], "symbols": "Ba Ba O O O O O Ba Ba Si Si O O O O Ba Ba Ba Ba O O O O O O Ba Ba Si Si O O O O Ba Ba Ba Ba O O O O O O Ba Ba Si Si O O O O Ba Ba Ba Ba O O O O O O Ba Ba Si Si O O O O Ba Ba O Fe Fe Fe Fe B B Fe Fe Fe Fe B B Fe Fe Fe Fe B B Fe Fe Fe Fe B B Fe Fe Fe Fe B B Fe Fe Fe Fe B B Fe Fe Fe Fe B B Fe Fe Fe Fe B B Fe Fe Fe Fe B B Fe Fe Fe Fe B B Fe Fe Fe Fe B B Fe Fe Fe Fe B B", "substrate_atoms": 72, "positions_from_the_learned_potential_A": [[6.09, 1.93, 7.31], [1.16, 5.32, 7.31], [7.24, 7.24, 7.25], [4.51, 1.06, 9.01], [6.27, 4.45, 8.91], [2.74, 6.19, 9.0], [0.99, 2.77, 8.92], [0.0, 0.0, 10.03], [3.63, 3.63, 9.98], [0.0, 3.62, 9.91], [3.63, 7.25, 9.88], [6.38, 2.66, 10.92], [4.6, 6.38, 10.91], [0.88, 4.6, 10.91], [2.65, 0.86, 10.92], [2.31, 5.93, 12.72], [4.94, 1.32, 12.72], [1.32, 2.31, 12.72], [5.93, 4.94, 12.72], [3.63, 3.63, 12.72], [0.0, 0.0, 12.72], [0.93, 4.55, 14.55], [2.7, 0.93, 14.55], [6.32, 2.7, 14.55], [4.55, 6.32, 14.55], [3.63, 3.63, 15.53], [0.0, 0.0, 15.53], [3.63, 0.0, 15.53], [0.0, 3.63, 15.53], [2.7, 6.32, 16.51], [0.93, 2.7, 16.51], [4.55, 0.93, 16.51], [6.32, 4.55, 16.51], [5.93, 2.31, 18.34], [1.32, 4.94, 18.34], [4.94, 5.93, 18.34], [2.31, 1.32, 18.34], [0.0, 0.0, 18.34], [3.63, 3.63, 18.34], [4.55, 0.93, 20.17], [6.32, 4.55, 20.17], [2.7, 6.32, 20.17], [0.93, 2.7, 20.17], [0.0, 0.0, 21.15], [3.63, 3.63, 21.15], [0.0, 3.63, 21.15], [3.63, 0.0, 21.15], [6.32, 2.7, 22.13], [4.55, 6.32, 22.13], [0.93, 4.55, 22.13], [2.7, 0.93, 22.13], [2.32, 5.94, 23.96], [4.92, 1.32, 23.96], [1.31, 2.33, 23.98], [5.95, 4.92, 23.95], [3.61, 3.62, 24.05], [0.0, 0.02, 24.02], [0.92, 4.58, 25.74], [2.7, 0.89, 25.88], [6.33, 2.72, 25.72], [4.55, 6.31, 25.71], [3.62, 3.66, 26.68], [7.22, 0.02, 26.58], [3.69, 7.2, 26.81], [7.24, 3.65, 26.76], [2.85, 6.23, 27.83], [0.96, 2.67, 27.63], [4.69, 0.83, 27.76], [6.25, 4.62, 27.62], [5.23, 5.9, 29.51], [2.09, 1.33, 29.41], [2.69, 3.29, 31.06], [6.77, 2.08, 43.15], [0.72, 5.71, 43.15], [5.55, 6.92, 43.15], [1.93, 0.87, 43.15], [0.12, 3.9, 42.11], [0.12, 0.27, 42.11], [6.77, 5.71, 41.06], [0.72, 2.08, 41.06], [1.93, 6.92, 41.06], [5.55, 0.87, 41.06], [0.12, 0.27, 40.02], [0.12, 3.9, 40.02], [6.77, 2.08, 38.97], [0.72, 5.71, 38.97], [5.55, 6.92, 38.97], [1.93, 0.87, 38.97], [3.74, 0.27, 37.93], [0.12, 0.27, 37.93], [6.77, 5.71, 36.88], [0.72, 2.08, 36.88], [1.93, 6.92, 36.88], [5.55, 0.87, 36.88], [0.12, 0.27, 35.83], [3.74, 0.27, 35.83], [6.77, 2.08, 34.79], [0.72, 5.71, 34.79], [5.55, 6.92, 34.79], [1.93, 0.87, 34.79], [3.74, 0.27, 33.74], [0.12, 0.27, 33.74], [6.77, 5.71, 32.7], [0.72, 2.08, 32.7], [1.93, 6.92, 32.7], [5.55, 0.87, 32.7], [0.12, 0.27, 31.65], [3.74, 0.27, 31.65], [3.14, 5.71, 43.15], [4.34, 2.08, 43.15], [1.93, 3.3, 43.15], [5.55, 4.5, 43.15], [3.74, 0.27, 42.11], [3.74, 3.9, 42.11], [3.14, 2.08, 41.06], [4.34, 5.71, 41.06], [5.55, 3.3, 41.06], [1.93, 4.5, 41.06], [3.74, 3.9, 40.02], [3.74, 0.27, 40.02], [3.14, 5.71, 38.97], [4.34, 2.08, 38.97], [1.93, 3.3, 38.97], [5.55, 4.5, 38.97], [0.12, 3.9, 37.93], [3.74, 3.9, 37.93], [3.14, 2.08, 36.88], [4.34, 5.71, 36.88], [5.55, 3.3, 36.88], [1.93, 4.5, 36.88], [3.74, 3.9, 35.83], [0.12, 3.9, 35.83], [3.14, 5.71, 34.79], [4.34, 2.08, 34.79], [1.93, 3.3, 34.79], [5.55, 4.5, 34.79], [0.12, 3.9, 33.74], [3.74, 3.9, 33.74], [3.14, 2.08, 32.7], [4.34, 5.71, 32.7], [5.55, 3.3, 32.7], [1.93, 4.5, 32.7], [3.74, 3.9, 31.65], [0.12, 3.9, 31.65]], "relaxed_positions_A": [[6.09, 1.93, 7.31], [1.16, 5.32, 7.31], [7.24, 7.24, 7.25], [4.51, 1.06, 9.01], [6.27, 4.45, 8.91], [2.74, 6.19, 9.0], [0.99, 2.77, 8.92], [0.0, 0.0, 10.03], [3.63, 3.63, 9.98], [0.0, 3.62, 9.91], [3.63, 7.25, 9.88], [6.38, 2.66, 10.92], [4.6, 6.38, 10.91], [0.88, 4.6, 10.91], [2.65, 0.86, 10.92], [2.31, 5.93, 12.72], [4.94, 1.32, 12.72], [1.32, 2.31, 12.72], [5.93, 4.94, 12.72], [3.63, 3.63, 12.72], [0.0, 0.0, 12.72], [0.93, 4.55, 14.55], [2.7, 0.93, 14.55], [6.32, 2.7, 14.55], [4.55, 6.32, 14.55], [3.63, 3.63, 15.53], [0.0, 0.0, 15.53], [3.63, 0.0, 15.53], [0.0, 3.63, 15.53], [2.7, 6.32, 16.51], [0.93, 2.7, 16.51], [4.55, 0.93, 16.51], [6.32, 4.55, 16.51], [5.93, 2.31, 18.34], [1.32, 4.94, 18.34], [4.94, 5.93, 18.34], [2.31, 1.32, 18.34], [0.0, 0.0, 18.34], [3.63, 3.63, 18.34], [4.55, 0.93, 20.17], [6.32, 4.55, 20.17], [2.7, 6.32, 20.17], [0.93, 2.7, 20.17], [0.0, 0.0, 21.15], [3.63, 3.63, 21.15], [0.0, 3.63, 21.15], [3.63, 0.0, 21.15], [6.32, 2.7, 22.13], [4.55, 6.32, 22.13], [0.93, 4.55, 22.13], [2.7, 0.93, 22.13], [2.33, 5.95, 23.97], [4.93, 1.31, 23.98], [1.32, 2.33, 24.0], [5.96, 4.93, 23.97], [3.63, 3.62, 24.02], [0.01, 0.01, 24.04], [0.94, 4.56, 25.74], [2.73, 0.93, 25.83], [6.34, 2.73, 25.74], [4.53, 6.3, 25.72], [3.65, 3.66, 26.67], [7.24, 0.01, 26.64], [3.67, 7.22, 26.79], [7.26, 3.65, 26.77], [2.77, 6.31, 27.8], [0.99, 2.66, 27.62], [4.67, 0.84, 27.76], [6.29, 4.65, 27.6], [5.05, 5.78, 29.46], [2.28, 1.48, 29.37], [3.76, 3.6, 30.23], [6.65, 2.05, 43.04], [0.6, 5.67, 43.04], [5.44, 6.89, 43.04], [1.81, 0.84, 43.04], [0.0, 3.86, 41.99], [0.0, 0.24, 41.99], [6.65, 5.67, 40.95], [0.6, 2.05, 40.95], [1.81, 6.89, 40.95], [5.44, 0.84, 40.95], [0.0, 0.24, 39.9], [0.0, 3.86, 39.9], [6.65, 2.05, 38.85], [0.6, 5.67, 38.85], [5.44, 6.89, 38.85], [1.81, 0.84, 38.85], [3.63, 0.24, 37.81], [0.0, 0.24, 37.81], [6.65, 5.67, 36.76], [0.6, 2.05, 36.76], [1.81, 6.89, 36.76], [5.44, 0.84, 36.76], [-0.0, 0.23, 35.72], [3.62, 0.24, 35.71], [6.66, 2.05, 34.66], [0.58, 5.67, 34.66], [5.44, 6.89, 34.68], [1.8, 0.83, 34.67], [3.62, 0.24, 33.74], [-0.01, 0.24, 33.69], [6.68, 5.67, 32.52], [0.55, 2.06, 32.51], [1.81, 6.91, 32.53], [5.43, 0.8, 32.55], [-0.01, 0.24, 31.83], [3.63, 0.24, 31.93], [3.02, 5.67, 43.04], [4.23, 2.05, 43.04], [1.81, 3.26, 43.04], [5.44, 4.46, 43.04], [3.63, 0.24, 41.99], [3.63, 3.86, 41.99], [3.02, 2.05, 40.95], [4.23, 5.67, 40.95], [5.44, 3.26, 40.95], [1.81, 4.46, 40.95], [3.63, 3.86, 39.9], [3.63, 0.24, 39.9], [3.02, 5.67, 38.85], [4.23, 2.05, 38.85], [1.81, 3.26, 38.85], [5.44, 4.46, 38.85], [0.0, 3.86, 37.81], [3.63, 3.86, 37.81], [3.02, 2.05, 36.76], [4.23, 5.67, 36.76], [5.44, 3.26, 36.76], [1.81, 4.46, 36.76], [3.62, 3.86, 35.74], [-0.0, 3.86, 35.71], [3.0, 5.65, 34.68], [4.24, 2.08, 34.67], [1.83, 3.26, 34.66], [5.42, 4.47, 34.66], [0.0, 3.86, 33.7], [3.62, 3.86, 33.6], [3.0, 2.06, 32.6], [4.2, 5.68, 32.62], [5.46, 3.29, 32.56], [1.82, 4.46, 32.52], [3.61, 3.94, 31.54], [0.02, 3.88, 31.85]], "largest_force_eV_per_A": 1.161}, "notes_on_the_results": {"warnings": ["Alone, the slab of Ba₃SiO₅ has states deep in its gap, as a face that isn't fully reconstructed does. Its bare levels, the dipole and the work may therefore be far from a real surface's, and so may the line-up where the crystals hardly bond.", "Relaxation hadn't settled in the joined cell (1.16 eV/Å)."]}, "run_times": ["structure search with the learned potential PET-MAD and D3 (144 atoms): 624 s on 16 vCPUs (AMD EPYC).", "r²SCAN+rVV10 potentials and edges of a bulk crystal in our DFT code (18 atoms): 9 s on 16 vCPUs (AMD EPYC).", "HSE06 band edges of a bulk crystal in our DFT code (18 atoms): 22 s on 16 vCPUs (Intel Xeon).", "r²SCAN+rVV10 relaxation of a slab in our DFT code, 5 runs (72 to 144 atoms): 58 to 2,420 s each on 16 vCPUs (AMD EPYC, Intel Xeon).", "r²SCAN+rVV10 relaxation of a slab in our DFT code (144 atoms): 3,662 s on 16 vCPUs (Intel Xeon).", "r²SCAN+rVV10 single point of a slab in our DFT code (144 atoms): 847 s on 60 vCPUs (Intel Xeon).", "r²SCAN+rVV10 single point of a slab in our DFT code, 4 runs (72 atoms): 90 to 273 s each on 16 vCPUs (AMD EPYC).", "r²SCAN+rVV10 relaxation of a slab in our DFT code, 3 runs (144 atoms): 13,405 to 25,631 s each on 16 vCPUs (Intel Xeon).", "r²SCAN+rVV10 single point of a slab in our DFT code (144 atoms): 6,648 s on 60 vCPUs (AMD EPYC)."]}